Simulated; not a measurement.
{"formula": "Ba3CaRhO6", "space_group": "R-3c", "property": "a calculation that gave no result", "of": {"calculation": "magnetocrystalline anisotropy", "settings": {"functional": "r2SCAN", "self-consistent": false}}, "method": {"name": "magnetocrystalline anisotropy, for the crystal as relaxed in r²SCAN", "program": "dft"}, "notes": ["The remaining notes are on the crystal's structure and ground state.", "r²SCAN can choose the wrong magnetic order, or give one to a crystal that really has none."], "caution": "The crystal's structure or ground state is in some doubt; see the notes after the results.", "structure": {"cell": {"a": 10.241, "c": 11.7}, "sites": [["Ba", "18e", 0.3634, 0, 0.25], ["Ca", "6a", 0, 0, 0.25], ["Rh", "6b", 0, 0, 0], ["O", "36f", 0.0186, 0.168, 0.3943]], "relaxed_in": "r²SCAN", "starting_structure": "a guess, made by putting other elements into another crystal's structure, and relaxing or resizing it with learned potentials"}, "ground_state": {"method": "r²SCAN", "program": "dft", "energy_above_hull_meV_per_atom": 0, "magnetic_order": "ferromagnetic", "kind_of_order_is_decided_in_this_method": false}, "notes_on_the_results": {"notes": ["The anisotropy is not settled, since second variation couldn't be solved, and self-consistent runs alone aren't made for an order of so low a symmetry. The finest k-mesh has 45 points, with a smearing of 0.05 eV.", "The remaining notes are on the crystal's structure and ground state.", "The magnetic order is undecided, since the lowest states are too close to rank with confidence.", "A distortion to a lower symmetry strains the crystal by up to 0.7% and shifts atoms by up to 0.04 Å, which is averaged out in the structure that is given.", "Without a U, the gap in r²SCAN of a compound with moments on an open d shell can be several times too narrow.", "The ground state leaves out spin–orbit coupling, which is strong on Rh, and can change or remove the moments, and with them the order and any gap."]}, "run_times": {"this_calculation": ["r²SCAN single point with force-theorem magnetic anisotropy, stopped by an error (22 atoms, 45 k-points, spin-polarised): 49 s on 16 vCPUs (AMD EPYC).", "r²SCAN single point (22 atoms, 45 k-points, spin-polarised): 26 s on 16 vCPUs (AMD EPYC).", "pymatgen, Ewald sums of magnetic dipoles: 1 s on 4 vCPUs (Intel Xeon).", "Together these used 20 vCPU-minutes."]}}